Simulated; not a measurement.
{"film": "amorphous In–Ga–Zn oxide (In:Ga:Zn = 1:1:4)", "defect": "one Cl in place of an O", "method": "Plane-wave PAW DFT in our DFT code, at the one k-point (¼, ¼, ¼) and at the film's own fixed lattice. r²SCAN found the structures, with the middle of a smooth cutoff at 330 eV in the searches and then at 540 eV. HSE06, DD-PBE0 and HISS are single points at those structures, at 510 eV. DD-PBE0 has 1/ε∞ = 0.272 of exact exchange, by the film's calculated ε∞, and HISS is a double range-separated hybrid. An even number of electrons was relaxed without spin, and then tested for a lower magnetic state in r²SCAN, but not in the hybrids. \"HSE06, relaxed\" is no single point, but has each structure converged again in HSE06. At each charge DFT relaxed starting structures about the site. Where a first round of those gave a form of the wanted sort, with an even number of electrons, a learned potential proposed more. The lowest form of that sort was taken, which needn't be the lowest in the cell. Where hops were searched, it then settled, step by step, into any lower minimum that it reaches with its charge kept, either over less than 0.2 eV or, if that minimum is no hop away, by a way no higher than its lowest hop. The film wasn't annealed about it. At +1 it's the ion Cl⁻ at the chosen O's site, or within 2.5 Å of it. At −1, r²SCAN searched for a form that traps two further electrons on metals, of which one lies within 4.2 Å of that site or of the ion. Where there is none, or the level (+1/−1) lies over the conduction edge, it's a shallow donor as far as this search shows, and any such trap is at most metastable. Its starts had the ion at or beside its site, so that form and level are for an ion that has had no time to diffuse away. Parting into a neutral vacancy and a distant ion is often lower, and is estimated apart, where both were calculated. That adds the vacancy's formation energy to that of the added ion that is its cell's lowest in r²SCAN, with no interaction or barrier. Charge 0 wasn't searched, since all three traps of one electron that we tested gave it to the band in a larger cell. A hop moves the defect by over 1.5 Å, or changes which anions are bonded to each other. It keeps its charge all the way, and in r²SCAN has a barrier back of at least 0.15 eV. Ways on which the charge leaves for a band weren't aimed at, and don't count. A move of under 2.5 Å counts only if the ion both loses a metal and gains one. Changing places with an O was hardly searched. A hop may only cross the void that it's in, and leaving that can take several times as much, so the lowest doesn't show how mobile it is. Its hops were aimed at places between the film's atoms. Most leave its own site vacant, though an O may move in. Those by way of a second vacancy, which may be far lower, weren't searched. A hop's barrier is r²SCAN's highest saddle over the start, with no zero-point energy or correction for images. Where it has several, those within 0.1 eV of that one were tested too, and some lower ones, as where its prefactor is large. Its rate adds the waiting time over any of them that lengthens the wait by a quarter or more in some method. An untested one may still be the slowest. A rate is along that one way, and counts no time in any minimum but the start. A hop's end may fall further. A single hop may be undone, so these aren't the activation energies of diffusion. Rates are from harmonic transition-state theory with quantum modes and no thermal expansion, times Skodje and Truhlar's tunnelling factor for a parabolic barrier. A prefactor is one saddle's rate divided by exp(−barrier/kT), so it includes the zero-point energy, which the barrier leaves out. Every method's rate has r²SCAN's prefactor, in which any other mode within 15 cm⁻¹ of zero counts as 15. A hop is a site's lowest of its sort in r²SCAN, even where the defect would sooner ionise. A site has no value where none of that sort was converged, and may have none where its search suggests a lower one, so those that have one needn't be typical. Nor has it one in a method in which the hop is shallow, with a filled level at its start or a counted saddle over the conduction edge or within 0.3 eV of it. Of a site's hops that end with the same sort of bonds among anions, only the lowest counts, and none does where a lower way was left unjoined. Two sites that lead to one form and hop count once. Each quantity is over the sites that have it in all the methods shown, if there are at least four, and a method that lacks over a fifth of its sites isn't shown. Any groups are by the metals about the defect's anion at the start.", "film's_making": "The film is modelled by 6 cubic, periodic and stoichiometric cells of 156 atoms, with no surface and no hydrogen of their own. A learned potential cooled each from a melt, at 10 K/ps from 1,900 to 700 K, at no pressure. 2 more of this film's cells were dropped for beginning to crystallise. r²SCAN relaxed the cells to zero pressure, though a cube keeps a shear stress of about 1 GPa, and aged them: it put a vacancy (neutral, and +2) or a proton at each O, or a hydride beside each metal atom, relaxed, undid that and relaxed again, and kept any form that was over 0.04 eV lower with no O–O or metal–metal bond. A wider search can still find lower ones. A sputtered or ALD film isn't made so, and its structure may differ.", "known_errors": {"hops": "At 14 sites of seven such defects in two compositions, r²SCAN's search was repeated with about twice the starts and paths. Two, of F and Cl in an O's place, found lower starts and hadn't ended. Of the others' 14 lowest barriers, eight stayed within 0.05 eV, and six fell, by 3 to 23%, so a lower hop is often missed. Converged again in cells four times as large, in r²SCAN at the lower cutoff, 13 barriers moved by 0.06 eV (root mean square; 4% of their mean), and one of them by about 20%. Another, which moves 26 atoms, didn't converge there. At the same structures, 94 r²SCAN barriers, none of them O₂'s, differed in VASP by 0.05 eV (root mean square; 4% of their mean), and the oxide ion's by 9%. Against the RPA at the same structures, 131 barriers of F, Cl, N₂ and the oxide ion differed by 8% in r²SCAN, 4% in HSE06, 5% in DD-PBE0 and 14% in HISS (root mean squares, over their mean of 1.3 eV). These defects' prefactors weren't tested, and nor was the harmonic approximation."}, "lab_check": {"hops": "We know of no measured barrier or rate that is surely this defect's, so these values are unchecked."}, "density_g/cm³": 5.7, "sites": "6 in 6 cells, each an O that was chosen at random, apart from its cell's others", "of_which_are_in_a_lower_form_of_their_cell,_to_which_the_defect_led,_and_needn't_be_typical": 1, "sites_at_which_a_hop_was_found,_by_charge": {"+1": 5}, "the barrier of the lowest hop found at charge +1 (Cl moves to another place), in eV": {"sites": 5, "mean": {"r²SCAN": 1.3, "HSE06": 1.32, "DD-PBE0": 1.32, "HISS": 1.35, "HSE06, relaxed": 1.32}, "standard_deviation": {"r²SCAN": 0.43, "HSE06": 0.47, "DD-PBE0": 0.48, "HISS": 0.55, "HSE06, relaxed": 0.47}, "least": {"r²SCAN": 0.71, "HSE06": 0.64, "DD-PBE0": 0.63, "HISS": 0.5, "HSE06, relaxed": 0.65}, "most": {"r²SCAN": 1.72, "HSE06": 1.74, "DD-PBE0": 1.74, "HISS": 1.9, "HSE06, relaxed": 1.75}}, "log10 of the rate per second of the lowest hop found at charge +1 (Cl moves to another place), at 100 °C": {"sites": 5, "mean": {"r²SCAN": -4.9, "HSE06": -5.2, "DD-PBE0": -5.2, "HISS": -5.6, "HSE06, relaxed": -5.3}, "standard_deviation": {"r²SCAN": 5.4, "HSE06": 5.9, "DD-PBE0": 5.9, "HISS": 6.8, "HSE06, relaxed": 5.9}}, "log10 of the rate per second of the lowest hop found at charge +1 (Cl moves to another place), at 250 °C": {"sites": 5, "mean": {"r²SCAN": 0.2, "HSE06": 0.0, "DD-PBE0": -0.1, "HISS": -0.3, "HSE06, relaxed": -0.1}, "standard_deviation": {"r²SCAN": 3.8, "HSE06": 4.1, "DD-PBE0": 4.2, "HISS": 4.7, "HSE06, relaxed": 4.1}}, "log10 of the rate per second of the lowest hop found at charge +1 (Cl moves to another place), at 400 °C": {"sites": 5, "mean": {"r²SCAN": 3.0, "HSE06": 2.8, "DD-PBE0": 2.8, "HISS": 2.6, "HSE06, relaxed": 2.8}, "standard_deviation": {"r²SCAN": 2.9, "HSE06": 3.2, "DD-PBE0": 3.2, "HISS": 3.6, "HSE06, relaxed": 3.2}}}